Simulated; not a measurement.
{"formula": "CsAc(SO4)2", "space_group": "P2_1/m", "property": "orbital make-up of the electronic states", "method": {"name": "r²SCAN, with Löwdin's projections of the states", "program": "our DFT code", "known_error": "In our tests on 61 crystals, our DFT code and VASP agreed within 0.05 eV on a centre and 1 point on a share nine times in ten, but another choice of orbitals often changes a share by 10 to 60% of itself, and typically moves a centre by 0.1 eV, or by 0.3 for an early metal's d and 0.7 for a metal's p."}, "notes": ["Our DFT code projects the states on free atoms' orbitals, made orthogonal by Löwdin's method, and our own script averages over energy, so counts and shares are approximate.", "A shell's centre is the mean energy of the middle 80% of its filled states, over all its element's atoms, and its marks are the means around their 10% and 90% points. Its count includes its share of the bonds, so a formally empty shell has one too.", "What a shell has below the lowest energy that is counted, as in the 2s bands of N, O and F, is left out, so its count can be short.", "Energies are from the valence-band top, and states are counted down to −12 eV, or −17 for Cs 5p. A shell may have gaps between its marks, so its centre is a mean and needn't be a level. Weight in a distant band can pull a mark far out, and the centre too.", "The shares of the highest filled and the lowest empty state are means over any states that are degenerate with them. Those within 0.3 eV can differ, since a flatter band nearby can outweigh that state.", "The empty d shell of Cs isn't projected on, so the other atoms' shares take in part of that weight.", "The d shell of Ac is wide enough to take in part of the neighbours' states, so its weight in the filled states can be too high.", "The f shell of Ac is empty in the free atom, so its count is mixed in from other states, and its weight in the filled states depends much on the projection.", "These states are calculated without spin–orbit coupling, which would split Cs 5p.", "The remaining notes are on the crystal's structure and ground state.", "The gap in r²SCAN is typically 20 to 30% too narrow, by our tests."], "caution": "Some of these results are doubtful; see the notes after them.", "structure": {"cell": {"a": 7.467, "b": 5.541, "c": 9.753, "beta": 100.59}, "sites": [["Cs", "2e", 0.1887, 0.25, 0.1913], ["Ac", "2e", 0.3088, 0.25, 0.7222], ["S", "2e", 0.6894, 0.25, 0.0763], ["S", "2e", 0.7766, 0.25, 0.5694], ["O", "2e", 0.5646, 0.25, 0.9411], ["O", "2e", 0.5901, 0.25, 0.1959], ["O", "2e", 0.6228, 0.25, 0.6464], ["O", "2e", 0.9494, 0.25, 0.6719], ["O", "4f", 0.1952, 0.5303, 0.9103], ["O", "4f", 0.2333, 0.5309, 0.5174]], "relaxed_in": "r²SCAN", "starting_structure": "a guess, made by putting other elements into another crystal's structure, and relaxing or resizing it with learned potentials"}, "values": {"filled_shells": {"Cs 5p": {"electrons_per_atom": 6.0, "centre_eV": -5.45, "lower_mark_eV": -6.2, "upper_mark_eV": -4.3}, "Ac 6d": {"electrons_per_atom": 1.0, "centre_eV": -4.11, "lower_mark_eV": -7.8, "upper_mark_eV": -0.7}, "Ac 5f": {"electrons_per_atom": 0.4, "centre_eV": -3.1, "lower_mark_eV": -6.9, "upper_mark_eV": -0.4}, "S 3p": {"electrons_per_atom": 1.2, "centre_eV": -5.91, "lower_mark_eV": -6.4, "upper_mark_eV": -4.2}, "O 2p": {"electrons_per_atom": 4.8, "centre_eV": -2.56, "lower_mark_eV": -6.3, "upper_mark_eV": -0.3}}, "shares_within_0.3_eV_of_the_valence_band_top_percent": {"O 2p": 98, "the rest": 1}, "shares_within_0.3_eV_of_the_conduction_band_bottom_percent": {"Ac 6d": 8, "O 2p": 2, "S 3p": 1, "the rest": 89}, "shares_of_the_highest_filled_state_percent": {"O 2p": 99, "the rest": 1}, "shares_of_the_lowest_empty_state_percent": {"Ac 6d": 4, "O 2p": 1, "the rest": 94}}, "ground_state": {"method": "r²SCAN", "program": "our DFT code", "energy_above_hull_meV_per_atom": 0, "magnetic_order": "none"}, "notes_on_the_results": {"notes": ["The highest energy at which Cs 5p holds most of the states is −5.05 eV, and the next band begins 1.75 eV above that.", "The rest of the states lies in shells that aren't named, such as most elements' outer s, or in no orbital, as between the atoms. At the conduction-band bottom it is so large that the named shells are a poor description. Most metals' empty p shells aren't projected on, so their neighbours' counts and shares take in part of that weight.", "The remaining notes are on the crystal's structure and ground state.", "The crystal's relaxation began in space group P-1 with 24 atoms in the primitive cell, and ended within 0.03 Å of the higher symmetry of space group P2_1/m."]}, "run_times": {"this_property": ["Our DFT code, r²SCAN single point with density of states (24 atoms, 60 k-points, 480-point k-mesh for the density of states): 62 s on 16 vCPUs (AMD EPYC)."]}}